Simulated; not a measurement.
{"material": "Pm-3m Ni₃Si(110) on R-3m B₆As(10-11)", "family": "metals on semiconductors and insulators", "design": {"substrate": "B6As", "film": "Ni3Si", "fit": 1}, "method": "One abrupt interface between two stoichiometric slabs in vacuum, at 0 K, with the film strained to the substrate. Indices are on the axes of each space group's standard setting. Each crystal was relaxed beforehand in r²SCAN+rVV10 in VASP. The learned potential PET-MAD ranked its faces and endings, and with D3 chose the arrangement, and but for magnetic metals and some other magnets set the film's thinning and inner displacements and each slab's far face, which DFT holds as they are. r²SCAN+rVV10 in our DFT code (PAW, 480 eV, dipole correction) relaxed up to 6 Å on each side of the interface, and the same atoms of each slab alone, for up to three pairs of endings. The values are those of the pair with the highest work of separation less the cost of its two cuts, which is the potential's less what the bare slabs gain in DFT. Band edges are those of the unstrained bulk crystals in HSE06, plus any spin–orbit shift from r²SCAN in VASP, lined up by the atoms' potentials in each slab's middle, and followed to the interface along any field there.", "check_against_measurements": {"summary": "The barriers were compared with published measurements on 249 pairs, whatever face was measured and with a pair's two barriers related by its measured gap, and were 0.45 eV off for electrons and 0.53 for holes (root mean square), with the largest misses on wide gaps. Their differences between two substrates under one metal beat predicting none, though for electrons only narrowly without the gaps of over 5 eV, but those between two metals on one substrate didn't: they were 0.44 eV off against 0.38, though 70% of those measured at 0.2 eV or more had the right sign. The works were compared with those of 62 pairs, mostly from liquid drops on ceramics or glass and then raised by 28% (the median by which the solid metals' calculated surface energies exceed their liquids' measured surface tensions), and were 0.76 J/m² too high on average, most of all on nitrides, SiC and diamond, and their differences were worse than predicting none (1.04 against 0.54 J/m²). The dipole is unchecked. Where two metals' barriers were calculated to differ by 0.65 eV or more, the measured difference was typically a third of that, so a ranking of metals is the calculation's, and may not hold in real contacts. The 25 electron barriers that were calculated at 0.6 eV or less, with 1.5 eV or more for holes, were 0.5 eV too low on average. About a fifth of the library was added after this comparison: most of its magnets, ordered alloys and semimetals, every crystal of over 24 atoms, and those with Pr, Nd or a noble gas. Eleven electron barriers with those metals, seven of them Cr's, were then 0.77 eV off, or 0.43 without Cr on BN, which was 2.2 eV too low. Three more were stopped unfinished.", "properties": {"electron barrier": {"bar": "missed, with an error in a change of substrate of 0.63 eV, against a bar of 0.40 and 1.31 for predicting no change", "least_change_taken_as_resolved": "0.65 eV"}, "hole barrier": {"bar": "missed, with an error in a change of substrate of 0.80 eV, against a bar of 0.40 and 1.71 for predicting no change", "least_change_taken_as_resolved": "0.8 eV"}}, "failed": {"a barrier's change between two metals on one substrate": "an error of 0.44 eV, against a bar of 0.40 and 0.38 for predicting no change", "work of separation": "an error in a change of 1.04 J/m², against a bar of 0.45 and 0.54 for predicting no change"}}, "known_limit": "Against measurements of liquid metals on crystals with a gap, this method's works of separation did worse than predicting no change. They are those of ideal, clean faces, and can be many times the measured ones, above all on diamond, SiC and nitrides.", "warnings": ["Nothing tests how far the two crystals would react in time, or whether this interface could be grown. Other faces, endings or oxygen contents can give very different values."], "caution": "Some of these results are doubtful; see the notes after them.", "substrate": {"formula": "B6As", "space_group": "R-3m", "lattice_lengths_A": [6.13, 6.13, 11.879], "face": "(10-11)", "cells_in_the_ending": 1, "outer_planes_before_relaxing": "As, B₂ at 0.5 Å, B₂ at 1.1 Å, B₄ at 1.9 Å", "on_the_relaxed_bare_face": "each element's outermost atom lies at a depth of 0.0 Å for As and 0.8 Å for B", "hse06_gap_eV": 3.39, "r2scan_rvv10_gap_without_spin_orbit_coupling_eV": 2.84, "spin_orbit_coupling_included": true, "bare_ionisation_energy_eV": 7.12, "bare_electron_affinity_eV": 3.73}, "film": {"formula": "Ni3Si", "space_group": "Pm-3m", "lattice_lengths_A": [3.458, 3.458, 3.458], "face": "(110)", "cells_in_the_ending": 1, "outer_planes_before_relaxing": "Ni₂, NiSi at 1.2 Å, Ni₂ at 2.4 Å", "on_the_relaxed_bare_face": "each element's outermost atom lies at a depth of 0.0 Å for Ni and 1.0 Å for Si", "note": "The lattice lengths are the unstrained crystal's, and the bare levels the strained film's.", "bare_work_function_eV": 4.25}, "fit": "3 cells of Ni₃Si(110) on 2 of B₆As(10-11), with [1-11] along [1-210], in 53.2 Å² and 172 atoms; the film is strained by +2.4% and +2.4% in the plane and −1.2% along its normal", "values": {"electron_barrier_eV": 1.77, "hole_barrier_eV": 1.62, "work_of_separation_J_per_m2": 3.65, "shortest_distance_across_A": 1.97, "interface_dipole_eV": -1.25}, "standard_errors": {}, "definitions": {"electron_barrier_eV": "The substrate's conduction edge less the Fermi level.", "hole_barrier_eV": "The Fermi level less the substrate's valence edge.", "work_of_separation_J_per_m2": "The energy to part the interface into two relaxed slabs, with the film still strained.", "shortest_distance_across_A": "The shortest distance between an atom of the substrate and one of the film.", "interface_dipole_eV": "How far joining raises the film's levels against the substrate's, from where a common vacuum level puts them."}, "search": ["the learned potential PET-MAD, with D3's dispersion, relaxed 32 placings of 3 pairs of endings, and has a work of separation of 3.87 J/m² for this one", "B₆As ends, before relaxing and in one cell of its face, in As, B₂ at 0.5 Å, B₂ at 1.1 Å, B₄ at 1.9 Å", "Ni₃Si ends, before relaxing and in one cell of its face, in Ni₂, NiSi at 1.2 Å, Ni₂ at 2.4 Å"], "other_endings": ["in the same DFT with Ni₃Si ending in Ni, NiSi at 1.2 Å, Ni₂ at 2.4 Å (the cut goes through a plane of Ni₂, and leaves it partly filled, with Ni), which ranks 0.91 J/m² behind: electron barrier 1.54 eV, hole barrier 1.85 eV, dipole −1.26 eV and work of separation 2.95 J/m², with a bare work function of 4.01 eV for Ni₃Si and Ni–B nearest across (its joined cell's furthest atom, of Ni, moved 0.77 Å; less sure, for states deep in a bare slab's gap)", "in the same DFT with Ni₃Si ending in NiSi, Ni₂ at 1.2 Å, NiSi at 2.4 Å, which ranks 1.06 J/m² behind: electron barrier 1.64 eV, hole barrier 1.75 eV, dipole −0.60 eV and work of separation 2.59 J/m², with a bare work function of 4.76 eV for Ni₃Si and Si–B nearest across (its joined cell's furthest atom, of Si, moved 0.74 Å; less sure, for states deep in a bare slab's gap)"], "bonding": "shortest distance across 1.97 Å (Ni–B, the film's atom first); contacts within 1.17 times their covalent radii and 0.7 Å of both atoms' shortest: Ni–B 18.8 per nm² at 1.97–2.35 Å, Ni–As 15.0 per nm² at 2.34–2.51 Å", "structure": {"cell_A": [[-3.538, 5.006, 0.0], [-7.084, -5.006, 0.0], [0.0, 0.0, 44.8]], "symbols": "As B B B B B B B B B B B B As As B B B B B B B B B B B B As As B B B B B B B B B B B B As As B B B B B B B B B B B B As As B B B B B B B B B B B B As As B B B B B B B B B B B B As As B B B B B B B B B B B B As As B B B B B B B B B B B B As Ni Si Ni Ni Ni Si Ni Ni Ni Si Ni Ni Ni Si Ni Ni Ni Si Ni Ni Ni Si Ni Ni Ni Si Ni Ni Ni Si Ni Ni Ni Si Ni Ni Ni Si Ni Ni Ni Si Ni Ni Ni Si Ni Ni Ni Si Ni Ni Ni Si Ni Ni Ni Si Ni Ni", "substrate_atoms": 112, "positions_from_the_learned_potential_A": [[-6.36, -0.75, 7.14], [-1.94, 2.38, 8.0], [-3.3, 1.42, 8.09], [-3.49, 3.08, 8.42], [-1.79, 0.68, 8.42], [-7.91, -3.06, 9.29], [-9.07, -1.42, 9.29], [-4.42, 1.8, 9.37], [-3.31, 0.24, 9.37], [-1.82, 0.76, 10.18], [-3.43, 3.04, 10.18], [-1.88, 2.43, 10.65], [-3.32, 1.41, 10.87], [-6.19, -0.62, 11.27], [-7.97, -1.88, 12.23], [-3.74, 1.11, 12.59], [-5.2, 0.08, 12.84], [-7.01, -3.26, 13.3], [-8.95, -0.51, 13.3], [-2.64, 0.73, 14.09], [-3.74, 2.28, 14.09], [-0.89, 0.53, 14.24], [-3.33, 3.99, 14.24], [-8.91, -0.49, 15.03], [-6.97, -3.23, 15.03], [-3.64, 1.18, 15.49], [-5.11, 0.15, 15.74], [-7.96, -1.87, 16.1], [-2.66, 1.88, 17.08], [-5.51, -0.14, 17.44], [-6.97, -1.17, 17.69], [-1.7, 0.49, 18.15], [-3.64, 3.24, 18.15], [-9.72, -0.53, 18.94], [-7.28, -3.98, 18.94], [-7.97, -0.72, 19.09], [-6.88, -2.27, 19.09], [-3.6, 3.27, 19.88], [-1.66, 0.52, 19.88], [-5.41, -0.07, 20.33], [-6.88, -1.11, 20.59], [-2.64, 1.89, 20.93], [-4.41, 0.62, 21.91], [-7.28, -1.37, 22.3], [-8.74, -2.4, 22.5], [-8.79, -0.73, 23.0], [-7.19, -3.0, 22.98], [-6.19, -1.77, 23.82], [-7.3, -0.23, 23.82], [-2.69, 3.04, 23.86], [-1.57, 1.47, 23.84], [-7.19, -2.99, 24.69], [-8.81, -0.74, 24.73], [-7.17, -1.31, 25.25], [-8.72, -2.38, 25.26], [-4.08, 0.73, 25.87], [-4.59, 4.26, 7.14], [-7.25, 2.38, 8.0], [-8.61, 1.42, 8.09], [-5.27, -1.92, 8.42], [-7.11, 0.68, 8.42], [-6.13, 1.94, 9.29], [-3.76, -1.42, 9.29], [-6.19, -3.21, 9.37], [-8.63, 0.24, 9.37], [-7.13, 0.76, 10.18], [-5.21, -1.96, 10.18], [-3.65, -2.58, 10.65], [-5.09, -3.6, 10.87], [-0.88, -0.62, 11.27], [-6.19, 3.13, 12.23], [-9.05, 1.11, 12.59], [-10.51, 0.08, 12.84], [-5.24, 1.75, 13.3], [-3.64, -0.51, 13.3], [-7.95, 0.73, 14.09], [-5.51, -2.73, 14.09], [-6.2, 0.53, 14.24], [-5.11, -1.02, 14.24], [-3.6, -0.49, 15.03], [-5.2, 1.77, 15.03], [-8.95, 1.18, 15.49], [-10.42, 0.15, 15.74], [-6.19, 3.14, 16.1], [-7.97, 1.88, 17.08], [-3.74, 4.87, 17.44], [-5.2, 3.83, 17.69], [-7.01, 0.49, 18.15], [-5.41, -1.77, 18.15], [-4.41, -0.53, 18.94], [-5.51, 1.02, 18.94], [-2.66, -0.72, 19.09], [-5.11, 2.74, 19.09], [-5.38, -1.74, 19.88], [-6.97, 0.52, 19.88], [-3.64, 4.93, 20.33], [-5.11, 3.9, 20.59], [-7.95, 1.89, 20.93], [-6.19, -4.36, 21.91], [-5.5, 3.59, 22.29], [-6.96, 2.56, 22.52], [-3.47, -0.77, 22.98], [-5.4, 1.96, 23.0], [-4.42, 3.22, 23.79], [-1.96, -0.25, 23.76], [-4.46, -1.97, 23.9], [-6.87, 1.44, 23.9], [-5.35, 1.98, 24.74], [-3.42, -0.76, 24.69], [-5.43, 3.64, 25.21], [-6.96, 2.58, 25.29], [-6.59, -4.5, 25.88], [-3.61, 0.65, 37.66], [-3.6, 3.16, 37.6], [-1.84, -0.62, 36.64], [-5.37, 1.93, 36.64], [-3.6, 3.16, 35.32], [-3.6, 0.65, 35.37], [-5.38, 1.89, 34.18], [-1.84, -0.59, 34.18], [-3.61, 0.65, 32.97], [-3.6, 3.15, 32.97], [-1.83, -0.59, 31.77], [-5.37, 1.9, 31.77], [-3.6, 3.16, 30.58], [-3.61, 0.65, 30.57], [-5.35, 1.93, 29.34], [-1.81, -0.58, 29.33], [-3.73, 0.5, 28.16], [-3.61, 3.14, 28.2], [-1.4, -0.53, 26.92], [-5.75, 2.14, 26.88], [-7.15, 0.65, 37.66], [-3.61, -1.85, 37.6], [-5.38, -0.62, 36.64], [-5.38, -3.08, 36.64], [-3.61, -1.85, 35.32], [-7.14, 0.65, 35.37], [-5.38, -3.11, 34.18], [-5.38, -0.59, 34.18], [-7.15, 0.65, 32.97], [-3.61, -1.85, 32.97], [-5.38, -0.61, 31.79], [-5.37, -3.1, 31.78], [-3.59, -1.84, 30.6], [-7.14, 0.65, 30.61], [-5.33, -3.08, 29.38], [-5.41, -0.62, 29.4], [-7.13, 0.66, 28.32], [-3.64, -1.78, 28.25], [-5.8, -0.7, 26.87], [-4.83, -3.04, 26.78], [-7.15, -4.35, 37.66], [-7.15, -1.85, 37.6], [-8.92, -0.62, 36.64], [-1.83, 1.93, 36.64], [-7.15, -1.85, 35.32], [-7.15, -4.35, 35.37], [-1.83, 1.89, 34.18], [-8.92, -0.59, 34.18], [-7.15, -4.36, 32.97], [-7.15, -1.85, 32.97], [-8.92, -0.59, 31.75], [-1.85, 1.9, 31.78], [-7.16, -1.88, 30.6], [-7.14, -4.36, 30.57], [-1.87, 1.86, 29.37], [-8.93, -0.65, 29.3], [-7.04, -4.2, 28.17], [-7.13, -1.93, 28.28], [-8.39, -0.81, 26.81], [-2.2, 1.83, 26.97]], "relaxed_positions_A": [[-6.36, -0.75, 7.14], [-1.94, 2.38, 8.0], [-3.3, 1.42, 8.09], [-3.49, 3.08, 8.42], [-1.79, 0.68, 8.42], [-7.91, -3.06, 9.29], [-9.07, -1.42, 9.29], [-4.42, 1.8, 9.37], [-3.31, 0.24, 9.37], [-1.82, 0.76, 10.18], [-3.43, 3.04, 10.18], [-1.88, 2.43, 10.65], [-3.32, 1.41, 10.87], [-6.19, -0.62, 11.27], [-7.97, -1.88, 12.23], [-3.74, 1.11, 12.59], [-5.2, 0.08, 12.84], [-7.01, -3.26, 13.3], [-8.95, -0.51, 13.3], [-2.64, 0.73, 14.09], [-3.74, 2.28, 14.09], [-0.89, 0.53, 14.24], [-3.33, 3.99, 14.24], [-8.91, -0.49, 15.03], [-6.97, -3.23, 15.03], [-3.64, 1.18, 15.49], [-5.11, 0.15, 15.74], [-7.96, -1.87, 16.1], [-2.66, 1.88, 17.08], [-5.51, -0.14, 17.44], [-6.97, -1.17, 17.69], [-1.7, 0.49, 18.15], [-3.64, 3.24, 18.15], [-9.72, -0.53, 18.94], [-7.28, -3.98, 18.94], [-7.97, -0.72, 19.09], [-6.88, -2.27, 19.09], [-3.6, 3.27, 19.88], [-1.66, 0.52, 19.88], [-5.41, -0.07, 20.33], [-6.88, -1.11, 20.59], [-2.65, 1.88, 20.93], [-4.42, 0.62, 21.92], [-7.29, -1.37, 22.3], [-8.75, -2.4, 22.5], [-8.8, -0.74, 23.01], [-7.19, -3.01, 22.98], [-6.21, -1.78, 23.82], [-7.3, -0.24, 23.82], [-2.69, 3.04, 23.87], [-1.58, 1.46, 23.84], [-7.2, -3.0, 24.71], [-8.82, -0.75, 24.76], [-7.19, -1.33, 25.27], [-8.74, -2.41, 25.27], [-4.03, 0.77, 25.89], [-4.59, 4.26, 7.14], [-7.25, 2.38, 8.0], [-8.61, 1.42, 8.09], [-5.27, -1.92, 8.42], [-7.11, 0.68, 8.42], [-6.13, 1.94, 9.29], [-3.76, -1.42, 9.29], [-6.19, -3.21, 9.37], [-8.63, 0.24, 9.37], [-7.13, 0.76, 10.18], [-5.21, -1.96, 10.18], [-3.65, -2.58, 10.65], [-5.09, -3.6, 10.87], [-0.88, -0.62, 11.27], [-6.19, 3.13, 12.23], [-9.05, 1.11, 12.59], [-10.51, 0.08, 12.84], [-5.24, 1.75, 13.3], [-3.64, -0.51, 13.3], [-7.95, 0.73, 14.09], [-5.51, -2.73, 14.09], [-6.2, 0.53, 14.24], [-5.11, -1.02, 14.24], [-3.6, -0.49, 15.03], [-5.2, 1.77, 15.03], [-8.95, 1.18, 15.49], [-10.42, 0.15, 15.74], [-6.19, 3.14, 16.1], [-7.97, 1.88, 17.08], [-3.74, 4.87, 17.44], [-5.2, 3.83, 17.69], [-7.01, 0.49, 18.15], [-5.41, -1.77, 18.15], [-4.41, -0.53, 18.94], [-5.51, 1.02, 18.94], [-2.66, -0.72, 19.09], [-5.11, 2.74, 19.09], [-5.38, -1.74, 19.88], [-6.97, 0.52, 19.88], [-3.64, 4.93, 20.33], [-5.11, 3.9, 20.59], [-7.96, 1.88, 20.94], [-6.2, -4.37, 21.92], [-5.52, 3.59, 22.29], [-6.97, 2.56, 22.53], [-3.48, -0.77, 22.98], [-5.41, 1.96, 23.01], [-4.43, 3.22, 23.8], [-1.97, -0.26, 23.76], [-4.47, -1.97, 23.9], [-6.88, 1.44, 23.9], [-5.36, 1.99, 24.76], [-3.44, -0.75, 24.71], [-5.43, 3.66, 25.22], [-6.97, 2.58, 25.31], [-6.62, -4.54, 25.9], [-3.6, 0.65, 37.7], [-3.59, 3.15, 37.64], [-1.83, -0.63, 36.68], [-5.37, 1.92, 36.68], [-3.6, 3.15, 35.36], [-3.59, 0.64, 35.41], [-5.37, 1.89, 34.23], [-1.83, -0.6, 34.23], [-3.6, 0.64, 33.02], [-3.6, 3.15, 33.02], [-1.82, -0.6, 31.81], [-5.36, 1.89, 31.8], [-3.59, 3.15, 30.61], [-3.61, 0.64, 30.61], [-5.35, 1.94, 29.37], [-1.78, -0.59, 29.36], [-3.73, 0.51, 28.2], [-3.6, 3.12, 28.23], [-1.42, -0.57, 26.97], [-5.78, 2.07, 26.92], [-7.14, 0.65, 37.7], [-3.6, -1.86, 37.64], [-5.37, -0.63, 36.68], [-5.37, -3.09, 36.68], [-3.6, -1.86, 35.36], [-7.13, 0.64, 35.41], [-5.37, -3.12, 34.23], [-5.37, -0.6, 34.23], [-7.14, 0.64, 33.02], [-3.6, -1.86, 33.02], [-5.38, -0.62, 31.83], [-5.36, -3.11, 31.81], [-3.57, -1.82, 30.63], [-7.14, 0.64, 30.65], [-5.31, -3.08, 29.4], [-5.42, -0.63, 29.43], [-7.12, 0.65, 28.34], [-3.62, -1.77, 28.29], [-5.8, -0.7, 26.9], [-4.85, -3.05, 26.83], [-7.14, -4.36, 37.7], [-7.14, -1.86, 37.64], [-8.91, -0.63, 36.68], [-1.83, 1.92, 36.68], [-7.14, -1.86, 35.36], [-7.14, -4.36, 35.41], [-1.83, 1.89, 34.23], [-8.91, -0.6, 34.23], [-7.14, -4.36, 33.02], [-7.14, -1.86, 33.02], [-8.91, -0.6, 31.79], [-1.84, 1.89, 31.82], [-7.16, -1.9, 30.63], [-7.13, -4.37, 30.61], [-1.87, 1.85, 29.4], [-8.92, -0.67, 29.34], [-7.01, -4.23, 28.21], [-7.13, -1.96, 28.3], [-8.38, -0.77, 26.87], [-2.17, 1.84, 27.02]], "largest_force_eV_per_A": 0.014}, "notes_on_the_results": {"warnings": ["Alone, the slab of B₆As has states deep in its gap, as a face that isn't fully reconstructed does. Its bare levels, the dipole and the work may therefore be far from a real surface's, and so may the line-up where the crystals hardly bond."]}, "run_times": ["structure search with the learned potential PET-MAD and D3 (172 atoms): 632 s on 16 vCPUs (AMD EPYC).", "r²SCAN+rVV10 potentials and edges of a bulk crystal in our DFT code (14 atoms): 6 s on 16 vCPUs (AMD EPYC).", "HSE06 band edges of a bulk crystal in our DFT code (14 atoms): 7 s on 16 vCPUs (AMD EPYC).", "r²SCAN+rVV10 relaxation of a slab in our DFT code, 7 runs (60 to 172 atoms): 57 to 842 s each on 16 vCPUs (Intel Xeon).", "r²SCAN+rVV10 single point of a slab in our DFT code, 7 runs (60 to 172 atoms): 102 to 725 s each on 16 vCPUs (Intel Xeon)."]}